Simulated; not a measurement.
{"formula": "ScCmO3", "space_group": "Pnma", "property": "effective masses", "method": {"name": "r²SCAN without spin–orbit coupling or phonons, as the bare bands' conductivity masses, averaged over each edge's carriers at 300 K", "program": "The DFT code and BoltzTraP2 26.3.1"}, "notes": ["A carrier's mass is the harmonic mean over directions.", "The distance to the next band is the least at one k-point, among the states within 0.1 eV of the edge.", "The moments are held in their order, which a real crystal may have lost at 300 K. Another order, even of nearly the same energy, can halve or double a heavy mass.", "In reality an actinide's 5f bands are much changed by spin–orbit coupling and by correlation, which are left out, so the figures for any edge that is made of them are only a rough guide.", "Coordinates of k are in the reciprocal axes of the conventional cell.", "The remaining notes are on the crystal's structure and ground state.", "Nearly all the compounds of Cm from which the hull is built are copies of like elements' compounds, so a missing competing phase is likelier than usual.", "The gap in r²SCAN is typically 20 to 30% too narrow, by our tests.", "With spin–orbit coupling a gap in r²SCAN is usually too narrow, so it needn't be nearer the real one than the gap without.", "r²SCAN can choose the wrong magnetic order, or give one to a crystal that really has none."], "caution": "Some of these results are doubtful; see the notes after them.", "structure": {"cell": {"a": 5.784, "b": 8.006, "c": 5.545}, "sites": [["Sc", "4a", 0, 0, 0], ["Cm", "4c", 0.0568, 0.25, 0.4832], ["O", "4c", 0.457, 0.25, 0.6143], ["O", "8d", 0.1982, 0.56, 0.6965]], "relaxed_in": "r²SCAN", "starting_structure": "a guess, made by putting other elements into another crystal's structure, with its cell estimated from like compounds, by learned potentials and a fit to DFT's volumes"}, "values": {"electron_mass_mₑ": 3.2, "electron_masses_by_direction_mₑ": {"along b": 2.8, "along a": 2.8, "along c": 4.7}, "electron_density_of_states_mass_mₑ": 2.9, "effective_density_of_conduction_states_at_300_K_per_cm3": 1.3e+20, "conduction_bottom_at": "Γ", "distance_to_the_next_conduction_band_of_its_spin_eV": 0.15, "hole_mass_mₑ": 6.8, "hole_masses_by_direction_mₑ": {"along b": 6.0, "along c": 6.4, "along a": 8.5}, "hole_density_of_states_mass_mₑ": 15, "effective_density_of_valence_states_at_300_K_per_cm3": 1.4e+21, "valence_top_at": "near k = (0.5, 0.25, 0)", "distance_to_the_next_valence_band_of_its_spin_eV": 0.0}, "ground_state": {"method": "r²SCAN", "program": "dft", "energy_above_hull_meV_per_atom": 0, "magnetic_order": "antiferromagnetic"}, "notes_on_the_results": {"notes": ["HSE06 puts the valence top at zone-boundary point k = (0, 0.5, 0.5), so the holes' masses may differ from these."], "on_the_method": {"known_error": "We have no test on magnets or on bands as narrow as its electrons' and holes', whose masses depend strongly on the functional, and whose real carriers often hop as small polarons."}}, "run_times": {"this_property": ["r²SCAN single point with band energies, 7 runs (20 atoms, 150 k-points, spin-polarised): from 57 s (bands at 12 k-points) to 4.3 min (bands at 320 k-points) on 16 vCPUs, summing to 17 min.", "BoltzTraP2, band interpolation and Boltzmann transport (20 atoms, 34 bands, 538 irreducible k-points): 33 s on 4 vCPUs (Intel Xeon).", "Together these used 4.6 vCPU-hours."]}}